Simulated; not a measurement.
{"series": "Ar in intermetallic compounds, at vacancies", "what_changes": "the host", "about": "These values are gathered from the members' own records, and the series may have further members that aren't given here. A pair of members is compared in the methods that have both. The methods disagree on it if two put it in opposite orders, each by more than any stated margin, and it's otherwise too close to tell if one is within that margin. Signs are counted likewise. A percentage is null where the mean size is within the margin. Agreement between methods doesn't show that they're right.", "quantities": [{"quantity": "the static solution energy from the guest's element, with the removed atom going to its own pure element, in eV", "methods_and_checks": ["The guest's element is taken as Ar gas. Calculated in VASP, in an ideal crystal, at r²SCAN's structures, which began from learned potentials' searches. The other methods are single points. We found no sound measurement for this sort of guest and host, so these values are unchecked."], "members": [{"member": "Al₃Sc (Al site)", "note": "Its own record lists a doubt.", "r²SCAN": 5.81, "r²SCAN+rVV10": 5.69, "PBEsol": 5.43, "RPBE": 5.71}, {"member": "Al₃Sc (Sc site)", "note": "Its own record lists a doubt.", "r²SCAN": 6.53, "r²SCAN+rVV10": 6.41, "PBEsol": 5.87, "RPBE": 6.22}, {"member": "ScAl (Al site)", "r²SCAN": 5.61, "r²SCAN+rVV10": 5.48, "PBEsol": 5.28, "RPBE": 5.64}, {"member": "ScAl (Sc site)", "r²SCAN": 5.02, "r²SCAN+rVV10": 4.92, "PBEsol": 4.82, "RPBE": 4.99}, {"member": "TiAl (Al site)", "note": "Its own record lists a doubt.", "r²SCAN": 6.95, "r²SCAN+rVV10": 6.8, "PBEsol": 6.27, "RPBE": 6.91}, {"member": "TiAl (Ti site)", "note": "Its own record lists a doubt.", "r²SCAN": 6.4, "r²SCAN+rVV10": 6.26, "PBEsol": 5.81, "RPBE": 6.26}, {"member": "TiAl₃ (Al site)", "note": "In the lowest interstitial at least one of the host's atoms has left its own site, which may take a high barrier. The values assume that such an atom stays near, though it may go off altogether and leave the guest with a vacancy. By the quicker settings, the guest in the undisturbed crystal lies about 1.5 eV higher, and would have a higher solution energy, a stronger binding to vacancies and perhaps a lower barrier, by up to that much. Al has 2 kinds of site, and its lowest vacancy found is on the Wyckoff site 2b with or without the guest. Its own record lists a doubt.", "r²SCAN": 6.29, "r²SCAN+rVV10": 6.15, "PBEsol": 5.82, "RPBE": 6.31}, {"member": "TiAl₃ (Ti site)", "note": "In the lowest interstitial at least one of the host's atoms has left its own site, which may take a high barrier. The values assume that such an atom stays near, though it may go off altogether and leave the guest with a vacancy. By the quicker settings, the guest in the undisturbed crystal lies about 1.5 eV higher, and would have a higher solution energy, a stronger binding to vacancies and perhaps a lower barrier, by up to that much. Its own record lists a doubt.", "r²SCAN": 7.75, "r²SCAN+rVV10": 7.62, "PBEsol": 6.97, "RPBE": 7.37}, {"member": "CoAl (Al site)", "note": "Its own record lists a doubt.", "r²SCAN": 10.31, "r²SCAN+rVV10": 10.16, "PBEsol": 9.23, "RPBE": 9.6}, {"member": "CoAl (Co site)", "note": "Its own record lists a doubt.", "r²SCAN": 9.84, "r²SCAN+rVV10": 9.69, "PBEsol": 8.74, "RPBE": 9.16}, {"member": "NiAl (Al site)", "note": "That vacancy isn't a plain one: when alone a host atom takes another element's site. Its own record lists a doubt.", "r²SCAN": 8.58, "r²SCAN+rVV10": 8.45, "PBEsol": 7.88, "RPBE": 8.16}, {"member": "NiAl (Ni site)", "note": "Its own record lists a doubt.", "r²SCAN": 8.57, "r²SCAN+rVV10": 8.43, "PBEsol": 7.81, "RPBE": 8.2}, {"member": "Ni₂Al₃ (Al site)", "note": "Al has 2 kinds of site, and its lowest vacancy found is on the Wyckoff site 1a alone, and on the site 2d with the guest, so the binding energy includes that move. That vacancy isn't a plain one: with the guest a host atom leaves its site.", "r²SCAN": 6.5, "r²SCAN+rVV10": 6.37, "PBEsol": 6.06, "RPBE": 6.21}, {"member": "Ni₂Al₃ (Ni site)", "note": "That vacancy isn't a plain one: with the guest a host atom leaves its site.", "r²SCAN": 7.45, "r²SCAN+rVV10": 7.3, "PBEsol": 7.01, "RPBE": 7.11}, {"member": "Ni₃Al (Al site)", "note": "Its own record lists a doubt.", "r²SCAN": 8.86, "r²SCAN+rVV10": 8.75, "PBEsol": 8.51, "RPBE": 8.6}, {"member": "Ni₃Al (Ni site)", "note": "Its own record lists a doubt.", "r²SCAN": 7.74, "r²SCAN+rVV10": 7.63, "PBEsol": 7.15, "RPBE": 7.45}, {"member": "CuAl₂ (Al site)", "note": "Its own record lists a doubt.", "r²SCAN": 5.0, "r²SCAN+rVV10": 4.91, "PBEsol": 4.68, "RPBE": 4.84}, {"member": "CuAl₂ (Cu site)", "note": "That vacancy isn't a plain one: with the guest a host atom takes another element's site. Its own record lists a doubt.", "r²SCAN": 5.66, "r²SCAN+rVV10": 5.56, "PBEsol": 5.3, "RPBE": 5.34}, {"member": "NbAl₃ (Al site)", "note": "In the lowest interstitial at least one of the host's atoms has left its own site, which may take a high barrier. The values assume that such an atom stays near, though it may go off altogether and leave the guest with a vacancy. By the quicker settings, the guest in the undisturbed crystal lies about 0.5 eV higher, and would have a higher solution energy, a stronger binding to vacancies and perhaps a lower barrier, by up to that much. Al has 2 kinds of site, and its lowest vacancy found is on the Wyckoff site 2b with or without the guest. Its own record lists a doubt.", "r²SCAN": 7.67, "r²SCAN+rVV10": 7.53, "PBEsol": 6.94, "RPBE": 7.41}, {"member": "NbAl₃ (Nb site)", "note": "In the lowest interstitial at least one of the host's atoms has left its own site, which may take a high barrier. The values assume that such an atom stays near, though it may go off altogether and leave the guest with a vacancy. By the quicker settings, the guest in the undisturbed crystal lies about 0.5 eV higher, and would have a higher solution energy, a stronger binding to vacancies and perhaps a lower barrier, by up to that much. Its own record lists a doubt.", "r²SCAN": 8.21, "r²SCAN+rVV10": 8.07, "PBEsol": 7.28, "RPBE": 7.75}, {"member": "Mo₃Al (Al site)", "r²SCAN": 10.31, "r²SCAN+rVV10": 10.15, "PBEsol": 9.64, "RPBE": 10.19}, {"member": "Mo₃Al (Mo site)", "r²SCAN": 9.43, "r²SCAN+rVV10": 9.31, "PBEsol": 8.81, "RPBE": 9.32}, {"member": "RuAl (Al site)", "note": "That vacancy isn't a plain one: when alone a host atom takes another element's site, and with the guest a host atom takes another element's site. Its own record lists a doubt.", "r²SCAN": 9.71, "r²SCAN+rVV10": 9.6, "PBEsol": 9.25, "RPBE": 9.6}, {"member": "RuAl (Ru site)", "note": "Its own record lists a doubt.", "r²SCAN": 7.48, "r²SCAN+rVV10": 7.38, "PBEsol": 7.13, "RPBE": 7.51}, {"member": "Ru₂Al₃ (Al site)", "note": "Al has 2 kinds of site, and its lowest vacancy found is on the Wyckoff site 4e with or without the guest. Its own record lists a doubt.", "r²SCAN": 8.99, "r²SCAN+rVV10": 8.82, "PBEsol": 8.17, "RPBE": 8.75}, {"member": "Ru₂Al₃ (Ru site)", "note": "Its own record lists a doubt.", "r²SCAN": 8.81, "r²SCAN+rVV10": 8.69, "PBEsol": 8.03, "RPBE": 8.48}, {"member": "RhAl (Al site)", "note": "Its own record lists a doubt.", "r²SCAN": 8.37, "r²SCAN+rVV10": 8.26, "PBEsol": 7.78, "RPBE": 8.05}, {"member": "RhAl (Rh site)", "note": "Its own record lists a doubt.", "r²SCAN": 9.15, "r²SCAN+rVV10": 9.03, "PBEsol": 8.34, "RPBE": 8.75}, {"member": "OsAl (Al site)", "note": "That vacancy isn't a plain one: when alone a host atom takes another element's site, and with the guest a host atom takes another element's site. Its own record lists a doubt.", "r²SCAN": 9.44, "r²SCAN+rVV10": 9.32, "PBEsol": 8.86, "RPBE": 9.28}, {"member": "OsAl (Os site)", "note": "Its own record lists a doubt.", "r²SCAN": 7.51, "r²SCAN+rVV10": 7.39, "PBEsol": 6.98, "RPBE": 7.42}, {"member": "IrAl (Al site)", "note": "Its own record lists a doubt.", "r²SCAN": 8.98, "r²SCAN+rVV10": 8.83, "PBEsol": 8.22, "RPBE": 8.58}, {"member": "IrAl (Ir site)", "note": "Its own record lists a doubt.", "r²SCAN": 8.79, "r²SCAN+rVV10": 8.64, "PBEsol": 7.85, "RPBE": 8.34}, {"member": "PtAl₂ (Al site)", "note": "In the lowest interstitial at least one of the host's atoms has left its own site, which may take a high barrier. The values assume that such an atom stays near, though it may go off altogether and leave the guest with a vacancy. By the quicker settings, the guest in the undisturbed crystal lies about 2.3 eV higher, and would have a higher solution energy, a stronger binding to vacancies and perhaps a lower barrier, by up to that much. Its own record lists a doubt.", "r²SCAN": 5.99, "r²SCAN+rVV10": 5.9, "PBEsol": 5.68, "RPBE": 5.9}, {"member": "PtAl₂ (Pt site)", "note": "In the lowest interstitial at least one of the host's atoms has left its own site, which may take a high barrier. The values assume that such an atom stays near, though it may go off altogether and leave the guest with a vacancy. By the quicker settings, the guest in the undisturbed crystal lies about 2.3 eV higher, and would have a higher solution energy, a stronger binding to vacancies and perhaps a lower barrier, by up to that much. Its own record lists a doubt.", "r²SCAN": 6.44, "r²SCAN+rVV10": 6.42, "PBEsol": 6.28, "RPBE": 6.42}, {"member": "AuAl₂ (Al site)", "r²SCAN": 5.5, "r²SCAN+rVV10": 5.42, "PBEsol": 5.23, "RPBE": 5.34}, {"member": "AuAl₂ (Au site)", "r²SCAN": 7.03, "r²SCAN+rVV10": 6.94, "PBEsol": 6.8, "RPBE": 6.95}], "agreement": {"margin": 0.03, "all methods": {"on_each_member's_sign": {"agree": 36, "disagree": 0}, "on_each_pair's_order": {"agree": 590, "disagree": 26, "too_close_to_tell": 14}}, "r²SCAN+rVV10 against r²SCAN": {"on_each_member's_sign": {"agree": 36, "disagree": 0}, "on_each_pair's_order": {"agree": 618, "disagree": 1, "too_close_to_tell": 11}, "mean_difference": -0.122, "mean_absolute_difference_as_percent_of_the_mean_size": 1.6}, "PBEsol against r²SCAN": {"on_each_member's_sign": {"agree": 36, "disagree": 0}, "on_each_pair's_order": {"agree": 597, "disagree": 13, "too_close_to_tell": 20}, "mean_difference": -0.577, "mean_absolute_difference_as_percent_of_the_mean_size": 7.5, "mean_absolute_difference_in_changes_between_members_as_percent_of_their_mean_size": 15.7}, "RPBE against r²SCAN": {"on_each_member's_sign": {"agree": 36, "disagree": 0}, "on_each_pair's_order": {"agree": 598, "disagree": 16, "too_close_to_tell": 16}, "mean_difference": -0.238, "mean_absolute_difference_as_percent_of_the_mean_size": 3.2, "mean_absolute_difference_in_changes_between_members_as_percent_of_their_mean_size": 11.5}}}, {"quantity": "the static binding energy of an interstitial guest to the vacancy, positive where they attract, in eV", "methods_and_checks": ["Calculated in VASP, in an ideal crystal, at r²SCAN's structures, which began from learned potentials' searches. The other methods are single points. We found no sound measurement for this sort of guest and host, so these values are unchecked."], "members": [{"member": "Al₃Sc (Al site)", "note": "Its own record lists a doubt.", "r²SCAN": 3.69, "r²SCAN+rVV10": 3.8, "PBEsol": 3.99, "RPBE": 3.41}, {"member": "Al₃Sc (Sc site)", "note": "Its own record lists a doubt.", "r²SCAN": 3.92, "r²SCAN+rVV10": 4.04, "PBEsol": 4.44, "RPBE": 3.72}, {"member": "ScAl (Al site)", "r²SCAN": 3.33, "r²SCAN+rVV10": 3.37, "PBEsol": 3.27, "RPBE": 3.22}, {"member": "ScAl (Sc site)", "r²SCAN": 3.74, "r²SCAN+rVV10": 3.75, "PBEsol": 3.51, "RPBE": 3.67}, {"member": "TiAl (Al site)", "note": "Its own record lists a doubt.", "r²SCAN": 4.64, "r²SCAN+rVV10": 4.69, "PBEsol": 4.32, "RPBE": 4.41}, {"member": "TiAl (Ti site)", "note": "Its own record lists a doubt.", "r²SCAN": 4.2, "r²SCAN+rVV10": 4.24, "PBEsol": 3.88, "RPBE": 4.14}, {"member": "TiAl₃ (Al site)", "note": "In the lowest interstitial at least one of the host's atoms has left its own site, which may take a high barrier. The values assume that such an atom stays near, though it may go off altogether and leave the guest with a vacancy. By the quicker settings, the guest in the undisturbed crystal lies about 1.5 eV higher, and would have a higher solution energy, a stronger binding to vacancies and perhaps a lower barrier, by up to that much. Al has 2 kinds of site, and its lowest vacancy found is on the Wyckoff site 2b with or without the guest. Its own record lists a doubt.", "r²SCAN": 4.65, "r²SCAN+rVV10": 4.76, "PBEsol": 4.81, "RPBE": 4.32}, {"member": "TiAl₃ (Ti site)", "note": "In the lowest interstitial at least one of the host's atoms has left its own site, which may take a high barrier. The values assume that such an atom stays near, though it may go off altogether and leave the guest with a vacancy. By the quicker settings, the guest in the undisturbed crystal lies about 1.5 eV higher, and would have a higher solution energy, a stronger binding to vacancies and perhaps a lower barrier, by up to that much. Its own record lists a doubt.", "r²SCAN": 3.38, "r²SCAN+rVV10": 3.45, "PBEsol": 3.7, "RPBE": 3.37}, {"member": "CoAl (Al site)", "note": "Its own record lists a doubt.", "r²SCAN": 7.04, "r²SCAN+rVV10": 7.14, "PBEsol": 6.7, "RPBE": 6.42}, {"member": "CoAl (Co site)", "note": "Its own record lists a doubt.", "r²SCAN": 5.29, "r²SCAN+rVV10": 5.36, "PBEsol": 5.09, "RPBE": 4.99}, {"member": "NiAl (Al site)", "note": "That vacancy isn't a plain one: when alone a host atom takes another element's site. Its own record lists a doubt.", "r²SCAN": 5.54, "r²SCAN+rVV10": 5.6, "PBEsol": 5.24, "RPBE": 5.19}, {"member": "NiAl (Ni site)", "note": "Its own record lists a doubt.", "r²SCAN": 4.35, "r²SCAN+rVV10": 4.42, "PBEsol": 4.25, "RPBE": 4.15}, {"member": "Ni₂Al₃ (Al site)", "note": "Al has 2 kinds of site, and its lowest vacancy found is on the Wyckoff site 1a alone, and on the site 2d with the guest, so the binding energy includes that move. That vacancy isn't a plain one: with the guest a host atom leaves its site.", "r²SCAN": 3.49, "r²SCAN+rVV10": 3.51, "PBEsol": 3.3, "RPBE": 3.12}, {"member": "Ni₂Al₃ (Ni site)", "note": "That vacancy isn't a plain one: with the guest a host atom leaves its site.", "r²SCAN": 1.47, "r²SCAN+rVV10": 1.45, "PBEsol": 1.26, "RPBE": 1.4}, {"member": "Ni₃Al (Al site)", "note": "Its own record lists a doubt.", "r²SCAN": 5.88, "r²SCAN+rVV10": 6.01, "PBEsol": 5.62, "RPBE": 5.51}, {"member": "Ni₃Al (Ni site)", "note": "Its own record lists a doubt.", "r²SCAN": 4.83, "r²SCAN+rVV10": 4.95, "PBEsol": 4.71, "RPBE": 4.63}, {"member": "CuAl₂ (Al site)", "note": "Its own record lists a doubt.", "r²SCAN+rVV10": 2.66, "PBEsol": 2.76, "RPBE": 2.39}, {"member": "CuAl₂ (Cu site)", "note": "That vacancy isn't a plain one: with the guest a host atom takes another element's site. Its own record lists a doubt.", "r²SCAN+rVV10": 1.74, "PBEsol": 1.77, "RPBE": 1.59}, {"member": "NbAl₃ (Al site)", "note": "In the lowest interstitial at least one of the host's atoms has left its own site, which may take a high barrier. The values assume that such an atom stays near, though it may go off altogether and leave the guest with a vacancy. By the quicker settings, the guest in the undisturbed crystal lies about 0.5 eV higher, and would have a higher solution energy, a stronger binding to vacancies and perhaps a lower barrier, by up to that much. Al has 2 kinds of site, and its lowest vacancy found is on the Wyckoff site 2b with or without the guest. Its own record lists a doubt.", "r²SCAN": 5.38, "r²SCAN+rVV10": 5.46, "PBEsol": 5.4, "RPBE": 4.98}, {"member": "NbAl₃ (Nb site)", "note": "In the lowest interstitial at least one of the host's atoms has left its own site, which may take a high barrier. The values assume that such an atom stays near, though it may go off altogether and leave the guest with a vacancy. By the quicker settings, the guest in the undisturbed crystal lies about 0.5 eV higher, and would have a higher solution energy, a stronger binding to vacancies and perhaps a lower barrier, by up to that much. Its own record lists a doubt.", "r²SCAN": 5.19, "r²SCAN+rVV10": 5.26, "PBEsol": 5.24, "RPBE": 4.94}, {"member": "Mo₃Al (Al site)", "r²SCAN": 6.19, "r²SCAN+rVV10": 6.32, "PBEsol": 6.11, "RPBE": 5.89}, {"member": "Mo₃Al (Mo site)", "r²SCAN": 6.62, "r²SCAN+rVV10": 6.75, "PBEsol": 6.54, "RPBE": 6.3}, {"member": "RuAl (Al site)", "note": "That vacancy isn't a plain one: when alone a host atom takes another element's site, and with the guest a host atom takes another element's site. Its own record lists a doubt.", "r²SCAN": 5.81, "r²SCAN+rVV10": 5.94, "PBEsol": 5.8, "RPBE": 5.57}, {"member": "RuAl (Ru site)", "note": "Its own record lists a doubt.", "r²SCAN": 5.96, "r²SCAN+rVV10": 6.08, "PBEsol": 5.88, "RPBE": 5.73}, {"member": "Ru₂Al₃ (Al site)", "note": "Al has 2 kinds of site, and its lowest vacancy found is on the Wyckoff site 4e with or without the guest. Its own record lists a doubt.", "r²SCAN": 5.42, "r²SCAN+rVV10": 5.54, "PBEsol": 5.47, "RPBE": 5.21}, {"member": "Ru₂Al₃ (Ru site)", "note": "Its own record lists a doubt.", "r²SCAN": 4.98, "r²SCAN+rVV10": 5.04, "PBEsol": 4.88, "RPBE": 4.92}, {"member": "RhAl (Al site)", "note": "Its own record lists a doubt.", "r²SCAN": 7.06, "r²SCAN+rVV10": 7.21, "PBEsol": 6.96, "RPBE": 6.58}, {"member": "RhAl (Rh site)", "note": "Its own record lists a doubt.", "r²SCAN": 6.19, "r²SCAN+rVV10": 6.32, "PBEsol": 6.15, "RPBE": 5.85}, {"member": "OsAl (Al site)", "note": "That vacancy isn't a plain one: when alone a host atom takes another element's site, and with the guest a host atom takes another element's site. Its own record lists a doubt.", "r²SCAN": 6.3, "r²SCAN+rVV10": 6.41, "PBEsol": 6.22, "RPBE": 5.95}, {"member": "OsAl (Os site)", "note": "Its own record lists a doubt.", "r²SCAN": 6.56, "r²SCAN+rVV10": 6.66, "PBEsol": 6.46, "RPBE": 6.26}, {"member": "IrAl (Al site)", "note": "Its own record lists a doubt.", "r²SCAN": 7.52, "r²SCAN+rVV10": 7.64, "PBEsol": 7.36, "RPBE": 7.01}, {"member": "IrAl (Ir site)", "note": "Its own record lists a doubt.", "r²SCAN": 6.96, "r²SCAN+rVV10": 7.07, "PBEsol": 6.83, "RPBE": 6.57}, {"member": "PtAl₂ (Al site)", "note": "In the lowest interstitial at least one of the host's atoms has left its own site, which may take a high barrier. The values assume that such an atom stays near, though it may go off altogether and leave the guest with a vacancy. By the quicker settings, the guest in the undisturbed crystal lies about 2.3 eV higher, and would have a higher solution energy, a stronger binding to vacancies and perhaps a lower barrier, by up to that much. Its own record lists a doubt.", "r²SCAN+rVV10": 1.21, "PBEsol": 1.26, "RPBE": 1.04}, {"member": "PtAl₂ (Pt site)", "note": "In the lowest interstitial at least one of the host's atoms has left its own site, which may take a high barrier. The values assume that such an atom stays near, though it may go off altogether and leave the guest with a vacancy. By the quicker settings, the guest in the undisturbed crystal lies about 2.3 eV higher, and would have a higher solution energy, a stronger binding to vacancies and perhaps a lower barrier, by up to that much. Its own record lists a doubt.", "r²SCAN": 2.14, "r²SCAN+rVV10": 2.06, "PBEsol": 1.76, "RPBE": 1.98}, {"member": "AuAl₂ (Al site)", "r²SCAN": 2.89, "r²SCAN+rVV10": 2.88, "PBEsol": 2.46, "RPBE": 2.41}, {"member": "AuAl₂ (Au site)", "r²SCAN": 2.52, "r²SCAN+rVV10": 2.42, "PBEsol": 1.8, "RPBE": 1.94}]}]}